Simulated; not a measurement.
{"property": "energy of slip along a plane", "host": "MgO", "host_structure": "rock-salt", "slip": "slip by 1/2[1 -1 0] on (1 1 0)", "condition": "+2% of biaxial strain", "series": ["The slip by 1/2[1 -1 0] on (1 1 0) in rock-salt MgO, by biaxial strain"], "definition": "It's the generalised stacking-fault energy: the excess over the perfect crystal, for each unit of area, as the crystal above a plane slips on that below. Its highest value is the unstable fault energy, and isn't a dislocation's Peierls barrier. On the straight path the atoms and the cell relax only along the normal. Its second half mirrors its first. No atom relaxes along the vector, and the plane keeps its smallest cell, so a lower route may exist. The strain lies in the fault's plane, and the crystal is free along the normal.", "method": "r²SCAN, with plane waves and PAW, in a leaning periodic cell of 30 atoms with no vacuum, and one slip plane in its 22 Å. The learned potential PET-MAD mapped 121 shifts, up to 1.0 Å to either side of the straight path, in the unstrained neutral crystal. It found no route over 4% lower, and r²SCAN's top fell by under 2% when it was shaken and freed sideways. The plane waves faded out smoothly about a cutoff of 540 eV, with Gaussian smearing of 0.05 eV, and energies are taken to zero width. It was relaxed on 9×6×1 k-points, and its energy is on 15×11×1 (generalised). The DFT code's search for lower electronic states ran on each final structure, and included magnetic ones. HSE06, PBEsol and LDA repeated the highest points as single points on r²SCAN's structures, at 510, 510 and 510 eV. The structures were scaled by 1.003 for PBEsol and 0.990 for LDA, which brings the pure host to that functional's own volume. HSE06 took the coarser mesh, and its energies add r²SCAN's change from that to the finer one. There is no spin–orbit coupling, and no vibration or temperature. Neighbours are listed out to 2.56 Å, or to 1.22 times the nearest one's distance if that is more.", "known_errors": "The energy of slip hasn't been checked against measurements. Cells half as long again moved six curves' tops by 0.3% on average. A search on a wider grid, with about four times the points, found no lower unbroken path for any of 20 curves drawn at random. The effect of strain or of carriers hasn't been checked against measurements.", "geometry_r2SCAN": {"vector_in_the_printed_cells_ang": [3.032, 0.0, 0.0], "its_length_ang": 3.032, "gap_between_the_atomic_planes_ang": 1.476}, "straight_path": {"highest_energy_mJ_per_m2": {"r2SCAN": 935, "HSE06": 887, "PBEsol": 896, "LDA": 1000}, "agreement": "The methods agree on the sign. They span 113, or 12% of their mean size.", "its_share_of_the_vector": 0.5, "steepest_slope_r2SCAN_GPa": 12.18, "curve_r2SCAN": {"share_of_the_vector": [0.083, 0.167, 0.25, 0.333, 0.417, 0.5], "energy_mJ_per_m2": [176, 475, 702, 840, 913, 935], "restoring_stress_GPa": [11.61, 10.84, 7.07, 4.01, 1.8, 0.0], "expansion_along_the_normal_ang": [0.04, 0.12, 0.2, 0.26, 0.29, 0.3], "gap_on_the_mesh_eV": [5.46, 5.36, 5.25, 5.05, 4.9, 4.85], "shortest_distance_across_the_plane_ang": ["Mg–O 2.00", "Mg–O 1.97", "Mg–O 1.96", "O–Mg 1.95", "O–Mg 1.95", "O–Mg 1.95"]}, "at_the_highest_point_r2SCAN": {"on_the_coarser_mesh_mJ_per_m2": 935, "nearest_inequivalent_atoms": [{"element": "Mg", "height_ang": -3.86, "neighbours_ang": "2 O at 2.103, 4 O at 2.143", "bader_charge_e": 1.74}, {"element": "O", "height_ang": -3.85, "neighbours_ang": "2 Mg at 2.105, 4 Mg at 2.146", "bader_charge_e": -1.74}, {"element": "O", "height_ang": -2.34, "neighbours_ang": "2 Mg at 2.041, 4 Mg at 2.143", "bader_charge_e": -1.75}, {"element": "Mg", "height_ang": -2.33, "neighbours_ang": "2 O at 2.031, 4 O at 2.146", "bader_charge_e": 1.74}, {"element": "O", "height_ang": -0.98, "neighbours_ang": "1 Mg at 1.953, 2 Mg at 2.031, 2 Mg at 2.144", "bader_charge_e": -1.73}, {"element": "Mg", "height_ang": -0.97, "neighbours_ang": "1 O at 1.953, 2 O at 2.041, 2 O at 2.144", "bader_charge_e": 1.73}], "cell_ang": [[3.032, 0.0, 0.0], [0.0, 4.288, 0.0], [0.0, -2.144, 22.44]], "atoms_ang": ["Mg 1.516 2.144 0.804", "O 1.516 0.000 0.804", "Mg 0.000 0.000 2.281", "O 0.000 2.144 2.281", "Mg 1.516 2.144 3.753", "O 1.516 0.000 3.754", "Mg 0.000 0.000 5.237", "O 0.000 2.144 5.235", "Mg 1.516 2.144 6.693", "O 1.516 0.000 6.697", "Mg 0.000 0.000 8.219", "O 0.000 2.144 8.206", "Mg 1.516 2.144 9.573", "O 1.516 0.000 9.571", "Mg 1.516 0.000 11.524", "O 1.516 2.144 11.526", "Mg 0.000 2.144 12.878", "O 0.000 0.000 12.891", "Mg 1.516 0.000 14.405", "O 1.516 2.144 14.400", "Mg 0.000 2.144 15.860", "O 0.000 0.000 15.862", "Mg 1.516 0.000 17.344", "O 1.516 2.144 17.343", "Mg 0.000 2.144 18.817", "O 0.000 0.000 18.817", "Mg 1.516 0.000 20.293", "O 1.516 2.144 20.293", "Mg 0.000 2.144 21.769", "O 0.000 0.000 21.769"]}}, "perfect_crystal_r2SCAN": {"space_group": "Fm-3m (225)", "unstrained_cell_to_which_the_indices_refer": {"a_ang": 4.204, "b_ang": 4.204, "c_ang": 4.204, "alpha": 90.0, "beta": 90.0, "gamma": 90.0}, "bulk_modulus_at_fixed_shape_and_sites_GPa": 167, "unstrained_gap_eV": 5.69, "stress_xx_yy_zz_GPa_tension_positive": [8.4, 6.6, 0.0], "atoms": [{"element": "Mg", "neighbours_ang": "4 O at 2.116, 2 O at 2.144", "bader_charge_e": 1.74}, {"element": "O", "neighbours_ang": "4 Mg at 2.116, 2 Mg at 2.144", "bader_charge_e": -1.74}]}, "run_times": ["r²SCAN relaxation of the perfect crystal, in the DFT code (2 atoms): 7 s on 8 vCPUs (AMD EPYC).", "a search of paths of slip on the learned potential PET-MAD (18 atoms): 28 s on 16 vCPUs (Intel Xeon).", "r²SCAN single points of the perfect crystal, in the DFT code (30 atoms): 65 s on 8 vCPUs (AMD EPYC).", "r²SCAN relaxations and single points along a slip, in the DFT code, 7 runs (30 atoms): 107 to 180 s each on 16 vCPUs (AMD EPYC, AMD EPYC 9755, Intel Xeon).", "HSE06 single points on r²SCAN's structures, in the DFT code (30 atoms): 545 s on 16 vCPUs (Intel Xeon).", "PBEsol search for the perfect crystal's volume, in the DFT code (2 atoms): 7 s on 8 vCPUs (AMD EPYC 9755).", "PBEsol single points on r²SCAN's structures, in the DFT code (30 atoms): 78 s on 16 vCPUs (Intel Xeon 6975P-C).", "LDA search for the perfect crystal's volume, in the DFT code (2 atoms): 5 s on 8 vCPUs (AMD EPYC 9755).", "LDA single points on r²SCAN's structures, in the DFT code (30 atoms): 81 s on 16 vCPUs (AMD EPYC 9755)."]}